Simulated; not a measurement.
{"reaction": "Ga(CH3)3 + SiH3N(CH3)2 → Ga(N(CH3)2)(CH3)2 + SiH3CH3", "what": "Exchange of ligands in the gas: CH3 on Ga changes places with N(CH3)2 on the Si of SiH3N(CH3)2.", "about": "One reaction of two uncharged molecules in the gas. The first is a precursor for atomic layer or chemical vapour deposition, a fragment of one or the product of its earlier exchanges, and the other a co-reactant, etchant, by-product or radical that it may meet. Such reactions run where doses overlap, and are only analogues of those on a surface. The reaction was listed by rule, so the same pair may react faster in another way, and its molecules may never have been made. Each is taken as a monomer, though some, such as BH3 and many of Al's, dimerise. Formulas show which atoms are joined, and no multiple bonds.", "method": {"program": "PySCF 2.15.1, in Gaussian basis sets with density fitting. Elements beyond Kr have scalar-relativistic core potentials, and lighter ones no relativity.", "search": "The learned potential OrbMol-v2 searched each molecule's shapes, conformers and spins. It sought the path from random guesses with the bonds half made, and by drawing the free molecules together, and followed each saddle down on both sides. Isomers of one complex are taken to interconvert freely.", "structures": "The lowest few forms of each molecule and the lowest path's saddles were relaxed in ωB97X-D3(BJ), in def2-TZVP with def2-SVP on C and H. So were that path's intermediates, and the reactants' complex and the deepest one where the potential binds them by over 34 kJ/mol, in one whole spin. That functional also gave the harmonic vibrations (by finite differences), the dipoles, the Mayer bond orders and the Hirshfeld charges, whose free atoms are spherical, spin-restricted Hartree–Fock ones.", "energies": "Single points on those structures in def2-TZVPD, with no counterpoise correction. ωB97M-V is the main method, and each molecule has the spin that is lowest in it. Open shells are unrestricted, and so is a singlet saddle, pair's complex or molecule with a partly filled d shell, where ωB97X-D3(BJ) finds that lower. Those states were tested for stability only in that functional, from which the others start. The d⁰ molecules of Cr, Ru and Os were tested too, unless a doubt says otherwise, but are taken as open shells only where all four functionals prefer that by 8 kJ/mol or more, since exact exchange favours it. Other singlet molecules are restricted and untested. r²SCAN has no exact exchange, and usually puts barriers too low. Spin–orbit coupling is left out, but for the levels of free O, OH and halogen atoms, which are from separate first-order PBE0 runs in our DFT code.", "CCSD(T)": "On restricted Hartree–Fock orbitals with a frozen core, in def2-TZVPP, plus MP2's change on going to def2-QZVPP. It isn't extrapolated to a complete basis. Transition metals' outer s and p shells, and the d shells of Ga to Br and In to I, are correlated in these valence bases with no counterpoise correction, which overbinds their saddles and complexes (by up to 26 kJ/mol, or 39%, in a few tests in MP2).", "thermal_terms": "Ideal gases at 1 bar, of rigid rotors with unscaled harmonic vibrations, each in one conformer. The entropy of modes under about 100 cm⁻¹ is damped by Grimme's formula. All the methods share these terms.", "rates": "Transition-state theory from the free reactants over each saddle, with Eckart's tunnelling. That is in series with their meeting, as hard spheres 5 Å across, and with the products' parting, by detailed balance with such a meeting (or for a single product, with its falling apart at kT/h). They're forward rates, in the limit of high pressure, with any complex in a steady state. An error of 10 kJ/mol changes one eightfold at 300 °C. The shared entropies' error can be tenfold too, and isn't in the spread."}, "known_errors": ["Against measurements on small molecules, ωB97M-V missed three of our five marks. Its reaction enthalpies are off by 7 kJ/mol on average (8%) in 27 cases with no transition metal, which passed, and by 20 (24%) in 14 with one, which missed. Its 16 rates of abstraction are off threefold on average, which passed. Its 12 other rates are off twentyfold, and their changes between like cases by 106%, which missed. The worst are its only two of transition metals: Ti(NMe2)4 with NH3 is ten million times too slow, for no known reason, and Fe(CO)4 with H2, which changes spin, 20,000 times too fast. Its 20 activation energies are off by 7 kJ/mol (42%), which missed. In that order CCSD(T), which lacks that Ti case, is off by 6%, 16%, elevenfold, eightfold and 21%. Four more cases have no calculated rate. Nearly all the rates are of silanes and germanes, and none is of Mo, W, Ru, Rh or Ir, nor of an exchange between centres, a silylation, an addition to an oxo or a transfer of O.", "In 47 random cases with a rate, most of them small, a separate search from other random starts gave one over ten times higher in 1 (2%), by 300,000 times, and over ten times lower in 2.", "DFT refines only the potential's lowest saddle for a stage, unless that fails. "], "molecules": {"Ga(CH3)3": {"spin": "singlet", "reacting_bonds": ["Ga–C 1.97 Å, order 1.03"], "charges_e": ["Ga +0.52"], "dipole_D": 0.0, "symmetry_number": 6}, "SiH3N(CH3)2": {"spin": "singlet", "reacting_bonds": ["Si–N 1.72 Å, order 1.11"], "charges_e": ["Si +0.34"], "dipole_D": 1.06, "symmetry_number": 1}, "Ga(N(CH3)2)(CH3)2": {"spin": "singlet", "reacting_bonds": ["Ga–N 1.83 Å, order 1.11"], "charges_e": ["Ga +0.51"], "dipole_D": 0.15, "symmetry_number": 2}, "SiH3CH3": {"spin": "singlet", "reacting_bonds": ["Si–C 1.87 Å, order 1.10"], "charges_e": ["Si +0.31"], "dipole_D": 0.83, "symmetry_number": 3}}, "reaction_enthalpy_at_298_K_kJ_mol": {"ωB97M-V": -16.5, "PW6B95-D3(BJ)": -18.3, "PBE0-D3(BJ)": -19.0, "r²SCAN-D4": -23.1, "CCSD(T)": -22.5, "range": "6.6 kJ/mol, 33% of their mean size", "signs": "agree"}, "of_which_zero_point_kJ_mol": 2.4, "reaction_entropy_at_298_K_J_mol_K": -23.8, "ωB97M-V_reaction_free_energy_at_1_bar_kJ_mol": {"100 °C": -7.9, "200 °C": -6.0, "300 °C": -4.1, "400 °C": -2.3}, "paths": [{"whole_spin": "singlet", "tries": 128, "path": "The lowest found. A lower one may exist.", "stages": [{"saddle_between": "the reactants' complex and the products' complex, by descents on the potential, whose saddle is like this one", "imaginary_mode_cm-1": "312i", "enthalpy_over_the_free_reactants_at_298_K_kJ_mol": {"ωB97M-V": 48.2, "PW6B95-D3(BJ)": 49.4, "PBE0-D3(BJ)": 43.6, "r²SCAN-D4": 41.2, "range": "8.2 kJ/mol, 18% of their mean size", "signs": "agree"}, "of_which_zero_point_kJ_mol": 12.0, "entropy_at_298_K_J_mol_K": -212.2, "parting": ["Ga–C 2.26 Å, order 0.43", "Si–N 1.94 Å, order 0.65"], "forming": ["Ga–N 1.97 Å, order 0.59", "Si–C 2.14 Å, order 0.71"], "other_bonds_between_the_two": ["Ga–Si 2.86 Å, order 0.13"], "charge_on_the_first_reactants_atoms_e": 0.05, "structure_Å": "Ga 0.00 0.00 0.00; C 1.40 -1.09 -0.84; H 2.39 -0.79 -0.48; H 1.39 -1.00 -1.93; H 1.27 -2.16 -0.58; C -1.93 -0.43 -1.10; H -1.72 -1.12 -0.24; H -2.92 -0.04 -0.84; H -2.03 -1.12 -1.95; C -0.43 0.01 1.93; H 0.32 0.59 2.49; H -1.42 0.44 2.13; H -0.42 -1.01 2.34; C 1.06 2.46 -1.22; H 1.63 2.83 -0.35; H 1.69 1.75 -1.78; H 0.83 3.31 -1.88; N -0.17 1.80 -0.79; C -0.98 2.70 0.04; H -1.22 3.62 -0.52; H -1.92 2.21 0.33; H -0.44 2.97 0.97; Si -1.21 1.19 -2.30; H -0.10 0.58 -3.07; H -1.30 2.66 -2.68; H -2.47 0.82 -3.06"}], "lowest_complexes_found": [{"what": "the reactants' complex", "enthalpy_over_the_free_reactants_at_298_K_kJ_mol": {"ωB97M-V": -69.8, "PW6B95-D3(BJ)": -61.9, "PBE0-D3(BJ)": -64.0, "r²SCAN-D4": -68.8, "range": "7.9 kJ/mol, 12% of their mean size", "signs": "agree"}, "entropy_at_298_K_J_mol_K": -192.8, "parting": ["Ga–C 2.00 Å, order 1.01", "Si–N 1.77 Å, order 0.92"], "forming": ["Ga–N 2.19 Å, order 0.31", "Si–C 3.35 Å, order 0.03"], "charge_on_the_first_reactants_atoms_e": -0.25}]}], "rates": {"°C": [100, 200, 300, 400], "log10_rate_constant_cm3_per_molecule_and_s": {"ωB97M-V": [-24.1, -22.4, -21.3, -20.4], "PW6B95-D3(BJ)": [-24.3, -22.6, -21.4, -20.5], "PBE0-D3(BJ)": [-23.5, -21.9, -20.9, -20.1], "r²SCAN-D4": [-23.1, -21.7, -20.6, -19.9], "range": [1.2, 0.9, 0.8, 0.6]}, "ωB97M-V_log10_chance_per_collision": [-14.7, -13.0, -11.9, -11.1], "ωB97M-V_limited_at_300_°C_by": "a saddle", "ωB97M-V_tunnelling_factor_at_the_highest_saddle": [1.1, 1.0, 1.0, 1.0]}, "run_times": ["search over shapes, conformers and spins, with the learned potential OrbMol-v2, 4 runs (8 to 18 atoms): 14 to 36 s each on 4 vCPUs (AMD EPYC, Intel Xeon).", "ωB97X-D3(BJ) relaxations and vibrations, and single points in four functionals, in PySCF, 3 runs (8 to 13 atoms): 72 to 341 s each on 4 vCPUs (AMD EPYC, Intel Xeon).", "ωB97X-D3(BJ) relaxations and vibrations, and single points in four functionals, in PySCF (18 atoms): 558 s on 8 vCPUs (AMD EPYC).", "search for a reaction's path, with the learned potential OrbMol-v2, 2 runs (26 atoms): 846 to 1,158 s each on 16 vCPUs (AMD EPYC).", "ωB97X-D3(BJ) saddle search and vibrations, and single points in four functionals, in PySCF (26 atoms): 1,920 s on 8 vCPUs (AMD EPYC).", "ωB97X-D3(BJ) relaxation of a complex, its vibrations, and single points in four functionals, in PySCF (26 atoms): 1,840 s on 8 vCPUs (AMD EPYC).", "CCSD(T) in a triple-zeta basis, and MP2 in that and a quadruple-zeta one, in PySCF, 2 runs (13 atoms): 349 to 567 s each on 8 vCPUs (AMD EPYC, Intel Xeon).", "CCSD(T) in a triple-zeta basis, and MP2 in that and a quadruple-zeta one, in PySCF (18 atoms): 1,438 s on 16 vCPUs (AMD EPYC).", "CCSD(T) in a triple-zeta basis, and MP2 in that and a quadruple-zeta one, in PySCF (8 atoms): 39 s on 4 vCPUs (AMD EPYC)."]}